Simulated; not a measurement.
{"material": "4H SiC(10-10) on R3m ZrCl₂(0001)", "family": "junctions of semiconductors and insulators", "design": {"substrate": "ZrCl2", "film": "SiC 4H", "fit": 1}, "method": "One abrupt interface between two stoichiometric slabs in vacuum, at 0 K, with the film strained to the substrate. Indices are on the axes of each space group's standard setting. Each crystal was relaxed beforehand in r²SCAN+rVV10 in VASP. The learned potential PET-MAD ranked its faces and endings, and with D3 chose the arrangement, and but for magnetic metals and some other magnets set the film's thinning and inner displacements and each slab's far face, which DFT holds as they are. r²SCAN+rVV10 in our DFT code (PAW, 480 eV, dipole correction) relaxed up to 6 Å on each side of the interface, and the same atoms of each slab alone, for up to three pairs of endings. The values are those of the pair with the highest work of separation less the cost of its two cuts, which is the potential's less what the bare slabs gain in DFT. Band edges are those of the unstrained bulk crystals in HSE06, plus any spin–orbit shift from r²SCAN in VASP, lined up by the atoms' potentials in each slab's middle, and followed to the interface along any field there.", "check_against_measurements": {"summary": "The valence offsets were compared with published measurements on 103 pairs, whatever face was measured, and the conduction offsets on 40, many of them derived from measured gaps. They were 0.91 and 0.93 eV off (root mean square). Half of the valence offsets were within 0.38 eV, but 19 missed by over 1 eV, and the worst by 3.9 eV. Sorted afterwards, those with a face that is said to be made neutral by a partly filled plane, or with a warning of a field, did no better than predicting no change, and those with a gap of over 6 eV were about 1.2 eV off. The work and the dipole are unchecked. About a fifth of the library was added after this comparison: most of its magnets, ordered alloys and semimetals, every crystal of over 24 atoms, and those with Pr, Nd or a noble gas.", "properties": {"valence offset": {"bar": "missed, with a mean error in a change of 0.92 eV, against a bar of 0.35 and 1.76 for predicting no change", "least_change_taken_as_resolved": "0.95 eV"}, "conduction offset": {"bar": "missed, with a mean error in a change of 0.70 eV, against a bar of 0.35 and 1.42 for predicting no change", "least_change_taken_as_resolved": "0.95 eV"}}}, "known_limit": "Our DFT code often warns that a k-mesh, which is shifted off Γ, lacks the crystal's symmetry. For 107 bulk crystals with that warning, the HSE06 gaps were within 0.1 eV of VASP's. Its effect on the slabs is untested.", "warnings": ["Nothing tests how far the two crystals would react in time, or whether this interface could be grown. Other faces, endings or oxygen contents can give very different values."], "caution": "Some of these results are doubtful; see the notes after them.", "substrate": {"formula": "ZrCl2", "space_group": "R3m", "lattice_lengths_A": [3.389, 3.389, 19.423], "face": "(0001)", "cells_in_the_ending": 1, "outer_planes_before_relaxing": "Cl, Zr at 1.7 Å", "on_the_relaxed_bare_face": "each element's outermost atom lies at a depth of 0.0 Å for Cl and 1.7 Å for Zr", "hse06_gap_eV": 1.37, "r2scan_rvv10_gap_without_spin_orbit_coupling_eV": 1.02, "spin_orbit_coupling_included": true, "bare_ionisation_energy_eV": 4.36, "bare_electron_affinity_eV": 2.99}, "film": {"formula": "SiC", "space_group": "P6_3mc (4H)", "lattice_lengths_A": [3.074, 3.074, 10.063], "face": "(10-10)", "cells_in_the_ending": 1, "outer_planes_before_relaxing": "SiC, Si₂C₂ at 0.9 Å, SiC at 1.8 Å, SiC at 2.7 Å", "on_the_relaxed_bare_face": "each element's outermost atom lies at a depth of 0.0 Å for C and 0.1 Å for Si", "note": "The lattice lengths are the unstrained crystal's, and the bare levels the strained film's.", "hse06_gap_eV": 3.14, "r2scan_rvv10_gap_without_spin_orbit_coupling_eV": 2.57, "spin_orbit_coupling_included": false, "bare_ionisation_energy_eV": 6.33, "bare_electron_affinity_eV": 3.19}, "fit": "2 cells of SiC(10-10) on 6 of ZrCl₂(0001), with [1-210] along [10-10], in 59.7 Å² and 184 atoms; the film is strained by +1.0% and −4.5% in the plane and +1.0% along its normal", "values": {"valence_offset_eV": -1.46, "conduction_offset_eV": 0.31, "work_of_separation_J_per_m2": 0.32, "shortest_distance_across_A": 3.3, "interface_dipole_eV": 0.51, "alignment": "straddling (type I), with the lower conduction edge in ZrCl₂ and the higher valence edge in ZrCl₂"}, "standard_errors": {}, "definitions": {"valence_offset_eV": "The film's valence edge less the substrate's.", "conduction_offset_eV": "The film's conduction edge less the substrate's.", "work_of_separation_J_per_m2": "The energy to part the interface into two relaxed slabs, with the film still strained.", "shortest_distance_across_A": "The shortest distance between an atom of the substrate and one of the film.", "interface_dipole_eV": "How far joining raises the film's levels against the substrate's, from where a common vacuum level puts them."}, "search": ["the learned potential PET-MAD, with D3's dispersion, relaxed 32 placings, and has a work of separation of 0.29 J/m² for this one", "ZrCl₂ ends, before relaxing and in one cell of its face, in Cl, Zr at 1.7 Å", "SiC ends, before relaxing and in one cell of its face, in SiC, Si₂C₂ at 0.9 Å, SiC at 1.8 Å, SiC at 2.7 Å"], "other_endings": [], "bonding": "shortest distance across 3.30 Å (C–Cl, the film's atom first); contacts within 1.17 times their covalent radii and 0.7 Å of both atoms' shortest: none", "structure": {"cell_A": [[0.0, 5.87, 0.0], [-10.167, 0.0, 0.0], [0.0, 0.0, 57.6]], "symbols": "Cl Zr Cl Cl Zr Cl Cl Zr Cl Cl Zr Cl Cl Zr Cl Cl Zr Cl Cl Zr Cl Cl Zr Cl Cl Zr Cl Cl Zr Cl Cl Zr Cl Cl Zr Cl Cl Zr Cl Cl Zr Cl Cl Zr Cl Cl Zr Cl Cl Zr Cl Cl Zr Cl Cl Zr Cl Cl Zr Cl Cl Zr Cl Cl Zr Cl Cl Zr Cl Cl Zr Cl Si C Si Si C C Si C Si C Si Si C C Si C Si C Si Si C C Si C Si C Si Si C C Si C Si C Si Si C C Si C Si C Si Si C C Si C Si C Si Si C C Si C Si C Si Si C C Si C Si C Si Si C C Si C Si C Si Si C C Si C Si C Si Si C C Si C Si C Si Si C C Si C Si C Si Si C C Si C Si C Si Si C C Si C", "substrate_atoms": 72, "positions_from_the_learned_potential_A": [[-5.08, 0.98, 7.01], [-5.08, 2.93, 8.73], [-5.08, 0.98, 10.44], [-5.08, 2.93, 13.47], [-6.78, 1.96, 15.18], [-6.78, 0.0, 16.9], [-6.78, 1.96, 19.94], [-5.08, 0.98, 21.66], [-6.78, 1.96, 23.37], [-5.09, 0.98, 26.38], [-5.08, 2.94, 28.1], [-5.08, 0.98, 29.78], [-6.78, 3.91, 7.01], [-6.78, 0.0, 8.73], [-6.78, 3.91, 10.44], [-6.78, -0.0, 13.47], [-8.47, 4.89, 15.18], [-8.47, 2.93, 16.9], [-8.47, 4.89, 19.94], [-6.78, 3.91, 21.66], [-8.47, 4.89, 23.37], [-6.79, 3.91, 26.39], [-6.78, 5.87, 28.11], [-6.77, 3.91, 29.82], [-1.69, 0.98, 7.01], [-1.7, 2.93, 8.73], [-1.69, 0.98, 10.44], [-1.69, 2.93, 13.47], [-3.39, 1.96, 15.18], [-3.39, 0.0, 16.9], [-3.39, 1.96, 19.94], [-1.69, 0.98, 21.66], [-3.39, 1.96, 23.37], [-1.68, 0.98, 26.39], [-1.69, 2.94, 28.11], [-1.7, 0.98, 29.84], [-3.39, 3.91, 7.01], [-3.39, 0.0, 8.73], [-3.39, 3.91, 10.44], [-3.39, -0.0, 13.47], [-5.08, 4.89, 15.18], [-5.08, 2.93, 16.9], [-5.08, 4.89, 19.94], [-3.39, 3.91, 21.66], [-5.08, 4.89, 23.37], [-3.38, 3.91, 26.38], [-3.38, 0.01, 28.09], [-3.39, 3.92, 29.81], [-8.47, 0.98, 7.01], [-8.47, 2.93, 8.73], [-8.47, 0.98, 10.44], [-8.47, 2.93, 13.47], [-0.0, 1.96, 15.18], [-10.17, 0.0, 16.9], [0.0, 1.96, 19.94], [-8.47, 0.98, 21.66], [-10.17, 1.96, 23.37], [-8.48, 0.98, 26.41], [-8.47, 2.93, 28.13], [-8.47, 0.97, 29.85], [-10.17, 3.91, 7.01], [-0.0, 0.0, 8.73], [-10.17, 3.91, 10.44], [-0.0, -0.0, 13.47], [-1.69, 4.89, 15.18], [-1.69, 2.93, 16.9], [-1.69, 4.89, 19.94], [-0.0, 3.91, 21.66], [-1.69, 4.89, 23.37], [-10.16, 3.91, 26.4], [-10.16, 5.87, 28.13], [-10.16, 3.91, 29.86], [-8.49, 5.36, 50.47], [-0.02, 5.36, 50.59], [-0.82, 0.96, 49.92], [-5.78, 0.96, 49.63], [-2.61, 0.96, 49.67], [-7.61, 0.96, 49.86], [-3.23, 5.36, 48.88], [-5.15, 5.36, 48.78], [-8.41, 3.89, 47.96], [-0.09, 3.89, 48.01], [-0.74, 5.36, 47.1], [-5.81, 5.36, 47.02], [-2.63, 5.36, 47.05], [-7.69, 5.36, 47.09], [-3.26, 0.96, 46.15], [-5.17, 0.96, 46.12], [-8.37, 5.36, 45.3], [-0.1, 5.36, 45.31], [-0.74, 0.96, 44.39], [-5.83, 0.96, 44.36], [-2.63, 0.96, 44.38], [-7.71, 0.96, 44.37], [-3.28, 5.36, 43.45], [-5.18, 5.36, 43.44], [-8.37, 3.89, 42.61], [-0.1, 3.89, 42.63], [-0.74, 5.36, 41.7], [-5.83, 5.36, 41.67], [-2.63, 5.36, 41.69], [-7.71, 5.36, 41.69], [-3.28, 0.96, 40.76], [-5.18, 0.96, 40.75], [-8.37, 5.36, 39.92], [-0.1, 5.36, 39.94], [-0.74, 0.96, 39.01], [-5.83, 0.96, 38.99], [-2.63, 0.96, 39.0], [-7.71, 0.96, 39.0], [-3.28, 5.36, 38.08], [-5.18, 5.36, 38.06], [-8.34, 3.89, 37.23], [-0.09, 3.89, 37.25], [-0.73, 5.36, 36.35], [-5.83, 5.36, 36.28], [-2.61, 5.36, 36.29], [-7.71, 5.36, 36.33], [-3.33, 0.96, 35.42], [-5.18, 0.96, 35.37], [-8.31, 5.36, 34.49], [-0.07, 5.36, 34.59], [-0.67, 3.89, 33.71], [-5.9, 3.89, 33.47], [-2.53, 3.89, 33.54], [-7.7, 3.9, 33.69], [-3.42, 5.36, 32.95], [-5.11, 5.36, 32.78], [-8.49, 2.43, 50.47], [-0.02, 2.43, 50.59], [-0.82, 3.89, 49.92], [-5.78, 3.89, 49.63], [-2.61, 3.89, 49.67], [-7.61, 3.89, 49.86], [-3.23, 2.43, 48.88], [-5.15, 2.43, 48.78], [-8.41, 0.96, 47.96], [-0.09, 0.96, 48.01], [-0.74, 2.42, 47.1], [-5.81, 2.43, 47.02], [-2.63, 2.42, 47.05], [-7.69, 2.43, 47.09], [-3.26, 3.89, 46.15], [-5.17, 3.89, 46.12], [-8.37, 2.42, 45.3], [-0.1, 2.42, 45.31], [-0.74, 3.89, 44.39], [-5.83, 3.89, 44.36], [-2.63, 3.89, 44.38], [-7.71, 3.89, 44.37], [-3.28, 2.42, 43.45], [-5.18, 2.43, 43.44], [-8.37, 0.96, 42.61], [-0.1, 0.96, 42.63], [-0.74, 2.42, 41.7], [-5.83, 2.42, 41.67], [-2.63, 2.42, 41.69], [-7.71, 2.42, 41.69], [-3.28, 3.89, 40.76], [-5.18, 3.89, 40.75], [-8.37, 2.42, 39.92], [-0.1, 2.42, 39.94], [-0.74, 3.89, 39.01], [-5.83, 3.89, 38.99], [-2.63, 3.89, 39.0], [-7.71, 3.89, 39.0], [-3.28, 2.42, 38.08], [-5.18, 2.43, 38.06], [-8.34, 0.96, 37.23], [-0.09, 0.96, 37.25], [-0.73, 2.43, 36.35], [-5.83, 2.42, 36.28], [-2.61, 2.42, 36.29], [-7.71, 2.43, 36.33], [-3.32, 3.89, 35.42], [-5.17, 3.89, 35.37], [-8.31, 2.43, 34.49], [-0.07, 2.43, 34.59], [-0.67, 0.96, 33.7], [-5.9, 0.96, 33.47], [-2.53, 0.96, 33.54], [-7.69, 0.96, 33.7], [-3.42, 2.42, 32.95], [-5.11, 2.43, 32.79]], "relaxed_positions_A": [[-5.08, 0.98, 7.01], [-5.08, 2.93, 8.73], [-5.08, 0.98, 10.44], [-5.08, 2.93, 13.47], [-6.78, 1.96, 15.18], [-6.78, 0.0, 16.9], [-6.78, 1.96, 19.94], [-5.08, 0.98, 21.66], [-6.78, 1.96, 23.37], [-5.09, 0.96, 26.43], [-5.09, 2.93, 28.15], [-5.09, 0.97, 29.82], [-6.78, 3.91, 7.01], [-6.78, 0.0, 8.73], [-6.78, 3.91, 10.44], [-6.78, 0.0, 13.47], [-8.47, 4.89, 15.18], [-8.47, 2.93, 16.9], [-8.47, 4.89, 19.94], [-6.78, 3.91, 21.66], [-8.47, 4.89, 23.37], [-6.79, 3.9, 26.45], [-6.78, 5.85, 28.16], [-6.77, 3.9, 29.87], [-1.69, 0.98, 7.01], [-1.7, 2.93, 8.73], [-1.69, 0.98, 10.44], [-1.69, 2.93, 13.47], [-3.39, 1.96, 15.18], [-3.39, 0.0, 16.9], [-3.39, 1.96, 19.94], [-1.69, 0.98, 21.66], [-3.39, 1.96, 23.37], [-1.68, 0.96, 26.45], [-1.69, 2.92, 28.17], [-1.7, 0.97, 29.91], [-3.39, 3.91, 7.01], [-3.39, 0.0, 8.73], [-3.39, 3.91, 10.44], [-3.39, 0.0, 13.47], [-5.08, 4.89, 15.18], [-5.08, 2.93, 16.9], [-5.08, 4.89, 19.94], [-3.39, 3.91, 21.66], [-5.08, 4.89, 23.37], [-3.38, 3.9, 26.44], [-3.39, -0.01, 28.15], [-3.39, 3.9, 29.86], [-8.47, 0.98, 7.01], [-8.47, 2.93, 8.73], [-8.47, 0.98, 10.44], [-8.47, 2.93, 13.47], [0.0, 1.96, 15.18], [-10.17, 0.0, 16.9], [0.0, 1.96, 19.94], [-8.47, 0.98, 21.66], [-10.17, 1.96, 23.37], [-8.48, 0.97, 26.46], [-8.47, 2.92, 28.18], [-8.46, 0.96, 29.89], [-10.17, 3.91, 7.01], [-0.0, 0.0, 8.73], [-10.17, 3.91, 10.44], [0.0, 0.0, 13.47], [-1.69, 4.89, 15.18], [-1.69, 2.93, 16.9], [-1.69, 4.89, 19.94], [0.0, 3.91, 21.66], [-1.69, 4.89, 23.37], [-10.16, 3.9, 26.46], [-10.16, 5.86, 28.18], [-10.17, 3.9, 29.91], [-8.5, 5.37, 50.45], [-0.03, 5.37, 50.57], [-0.83, 0.96, 49.9], [-5.78, 0.96, 49.61], [-2.62, 0.96, 49.65], [-7.61, 0.96, 49.84], [-3.23, 5.37, 48.86], [-5.15, 5.37, 48.76], [-8.42, 3.9, 47.94], [-0.1, 3.9, 47.99], [-0.75, 5.36, 47.08], [-5.82, 5.37, 47.0], [-2.63, 5.36, 47.03], [-7.7, 5.36, 47.07], [-3.26, 0.96, 46.13], [-5.17, 0.96, 46.1], [-8.37, 5.36, 45.28], [-0.1, 5.36, 45.3], [-0.75, 0.96, 44.37], [-5.83, 0.96, 44.35], [-2.63, 0.96, 44.36], [-7.72, 0.96, 44.36], [-3.29, 5.36, 43.44], [-5.18, 5.37, 43.42], [-8.37, 3.9, 42.59], [-0.1, 3.9, 42.61], [-0.75, 5.36, 41.68], [-5.83, 5.36, 41.66], [-2.63, 5.36, 41.67], [-7.72, 5.36, 41.67], [-3.29, 0.96, 40.75], [-5.18, 0.96, 40.73], [-8.37, 5.36, 39.91], [-0.1, 5.36, 39.92], [-0.75, 0.96, 39.0], [-5.83, 0.96, 38.97], [-2.63, 0.96, 38.98], [-7.72, 0.96, 38.98], [-3.29, 5.36, 38.06], [-5.18, 5.37, 38.04], [-8.34, 3.9, 37.21], [-0.09, 3.9, 37.24], [-0.74, 5.36, 36.34], [-5.83, 5.37, 36.26], [-2.62, 5.36, 36.27], [-7.72, 5.37, 36.3], [-3.32, 0.96, 35.38], [-5.19, 0.96, 35.35], [-8.3, 5.37, 34.47], [-0.04, 5.37, 34.57], [-0.67, 3.9, 33.75], [-5.89, 3.9, 33.47], [-2.5, 3.9, 33.48], [-7.72, 3.9, 33.63], [-3.39, 5.37, 32.88], [-5.1, 5.37, 32.78], [-8.5, 2.43, 50.45], [-0.03, 2.43, 50.57], [-0.83, 3.9, 49.9], [-5.78, 3.9, 49.61], [-2.62, 3.9, 49.65], [-7.61, 3.9, 49.84], [-3.23, 2.43, 48.86], [-5.15, 2.43, 48.76], [-8.42, 0.96, 47.94], [-0.1, 0.96, 47.99], [-0.75, 2.43, 47.08], [-5.82, 2.43, 47.0], [-2.63, 2.43, 47.03], [-7.7, 2.43, 47.07], [-3.26, 3.9, 46.13], [-5.17, 3.9, 46.1], [-8.37, 2.43, 45.28], [-0.1, 2.43, 45.3], [-0.75, 3.9, 44.37], [-5.83, 3.9, 44.35], [-2.63, 3.9, 44.36], [-7.72, 3.9, 44.36], [-3.29, 2.43, 43.44], [-5.18, 2.43, 43.42], [-8.37, 0.96, 42.59], [-0.1, 0.96, 42.61], [-0.75, 2.43, 41.68], [-5.83, 2.43, 41.66], [-2.63, 2.43, 41.67], [-7.72, 2.43, 41.67], [-3.29, 3.9, 40.75], [-5.18, 3.9, 40.73], [-8.37, 2.43, 39.91], [-0.1, 2.43, 39.92], [-0.75, 3.9, 39.0], [-5.83, 3.9, 38.97], [-2.63, 3.9, 38.98], [-7.72, 3.9, 38.98], [-3.29, 2.43, 38.06], [-5.18, 2.43, 38.04], [-8.35, 0.96, 37.21], [-0.09, 0.96, 37.23], [-0.74, 2.43, 36.34], [-5.83, 2.43, 36.26], [-2.62, 2.43, 36.27], [-7.72, 2.43, 36.3], [-3.33, 3.9, 35.38], [-5.19, 3.9, 35.34], [-8.3, 2.43, 34.47], [-0.04, 2.43, 34.57], [-0.67, 0.96, 33.74], [-5.89, 0.96, 33.48], [-2.51, 0.96, 33.49], [-7.72, 0.96, 33.64], [-3.39, 2.43, 32.88], [-5.1, 2.43, 32.78]], "largest_force_eV_per_A": 0.062}, "notes_on_the_results": {"warnings": ["Alone, the slab of SiC has states deep in its gap, as a face that isn't fully reconstructed does. Its bare levels, the dipole and the work may therefore be far from a real surface's, and so may the line-up where the crystals hardly bond."]}, "run_times": ["structure search with the learned potential PET-MAD and D3 (184 atoms): 710 s on 16 vCPUs (AMD EPYC).", "r²SCAN+rVV10 potentials and edges of a bulk crystal in our DFT code, 2 runs (3 to 8 atoms): 5 to 9 s each on 16 vCPUs (AMD EPYC).", "HSE06 band edges of a bulk crystal in our DFT code, 2 runs (3 to 8 atoms): 6 to 15 s each on 16 vCPUs (AMD EPYC, Intel Xeon).", "r²SCAN+rVV10 relaxation of a slab in our DFT code, 3 runs (72 to 184 atoms): 57 to 883 s each on 16 vCPUs (Intel Xeon).", "r²SCAN+rVV10 single point of a slab in our DFT code, 3 runs (72 to 184 atoms): 37 to 187 s each on 16 vCPUs (Intel Xeon)."]}